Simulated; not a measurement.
{"formula": "Mg3Pd2Ga7", "space_group": "C2/c", "property": "plasma frequency and Fermi velocity", "method": {"name": "r²SCAN", "program": "The DFT code and BoltzTraP2 26.3.1", "known_error": "In our tests on 28 metals, its plasma frequencies missed the measured ones by 13% in the median and were mostly too high, most of all in the magnets Fe and FeSn, at 1.7 and 2.6 times the measured."}, "notes": ["BoltzTraP2 interpolated the bands from 7801 irreducible k-points. The sums over the Fermi surface are at 300 K, without spin–orbit coupling. The plasma frequency is Drude's, unscreened. All electrons are taken to have one mean free path λ, which isn't calculated. Correlations that make electrons heavier are left out."], "values": {"plasma_frequency_eV": 3.7, "rms_fermi_velocity_1e5_m_per_s": 5.94, "resistivity_times_mean_free_path_1e-16_ohm_m2": 23.3, "lowest_plasma_frequency_eV": 2.93, "highest_plasma_frequency_eV": 4.06, "resistivity_times_mean_free_path_along_best_axis_1e-16_ohm_m2": 20.1, "resistivity_times_mean_free_path_along_worst_axis_1e-16_ohm_m2": 32.4}, "structure": {"cell": {"a": 9.253, "b": 9.63, "c": 9.514, "beta": 94.04}, "sites": [["Mg", "4e", 0, 0.1299, 0.25], ["Mg", "8f", 0.1834, 0.4418, 0.3031], ["Pd", "8f", 0.2491, 0.2831, 0.8522], ["Ga", "4e", 0, 0.794, 0.25], ["Ga", "8f", 0.0542, 0.3697, 0.0162], ["Ga", "8f", 0.1237, 0.0528, 0.9662], ["Ga", "8f", 0.2139, 0.3361, 0.5926]], "relaxed_in": "r²SCAN", "starting_structure": "a guess, made by putting other elements into another crystal's structure, and relaxing or resizing it with learned potentials"}, "ground_state": {"method": "r²SCAN", "program": "dft", "energy_above_hull_meV_per_atom": 3, "magnetic_order": "none"}, "notes_on_the_results": {"notes": ["The plasma frequency is 4.06 eV at 2° from the normal to the bc plane, 4.00 along b and 2.93 at 2° from c, with a root mean square of 3.70. On their own k-mesh, these sums have 0.26 states per eV and atom at the Fermi level.", "The resistivity times λ is 20.1 × 10⁻¹⁶ Ω m² along b, 20.8 normal to the bc plane and 32.4 along c, with a harmonic mean of 23.3."]}, "run_times": {"this_property": ["r²SCAN single point with band energies, 20 runs (24 atoms, 108 k-points): from 34 s (bands at 57 k-points) to 4.4 min (bands at 948 k-points) on 16 vCPUs, summing to 40 min.", "BoltzTraP2, band interpolation and Boltzmann transport, 5 runs (24 atoms): from 4 s (7 bands, 57 irreducible k-points) to 45 s (8 bands, 2,842 irreducible k-points) on 4 vCPUs (AMD EPYC), summing to 67 s.", "BoltzTraP2, band interpolation and Boltzmann transport (24 atoms, 8 bands, 7,801 irreducible k-points): 2.5 min on 32 vCPUs (AMD EPYC).", "Together these used 12 vCPU-hours."]}}